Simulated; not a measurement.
{"series": "Local modes of P_Se–v_W in bulk 2H-WSe₂, by charge", "what_changes": "the charge", "about": "These values are gathered from the members' own records, and the series may have further members that aren't given here. A pair of members is compared in the methods that have both. The methods disagree on it if two put it in opposite orders, each by more than any stated margin, and it's otherwise too close to tell if one is within that margin. Signs are counted likewise. A percentage is null where the mean size is within the margin. Agreement between methods doesn't show that they're right.", "quantities": [{"quantity": "the harmonic wavenumber of the highest local vibrational mode of the defect's light atoms and their neighbours, in cm⁻¹", "methods_and_checks": ["Plane-wave PAW DFT in VASP, by finite displacements, in cells of 64 to 224 sites. Each method relaxes the defect itself, on one fixed lattice. A mode counts as local only outside the host's phonon bands, so a defect with none may still vibrate faster than one whose mode lies in a gap between them. Another method's value is for the mode that is highest in r²SCAN, though it may not be that method's own highest. It's r²SCAN's value times their ratio, which may be from a smaller cell or fewer k-points. A small v is a vacancy. For modes of heavier atoms, r²SCAN passed a check against 45 measured lines in semiconductors, with none in an oxide. It found no mode for one. Its harmonic values of the rest were 2.0% off on average and 9% at worst, and its changes between defects in one host were 8% off, with the right sign in 269 of the 270 that were over 3%. HSE06 was about 2% off, and PBEsol and RPBE 3 to 4% too low."], "members": [{"member": "-2", "note": "In r²SCAN it lies 27% above the host's phonon bands. The light atom with the largest share is P (82%), which is nearest to Se at 2.31 Å and W at 2.43 Å. Its spin is undecided. It's sensitive to the cell's size.", "r²SCAN": 399.0, "RPBE": 384.0}, {"member": "-1", "note": "In r²SCAN it lies 28% above the host's phonon bands. The light atom with the largest share is P (82%), which is nearest to Se at 2.33 Å and W at 2.42 Å. Its spin is undecided.", "r²SCAN": 401.0, "HSE06": 419.0, "PBEsol": 389.0, "RPBE": 386.0}], "agreement": {"margin": 10.0, "all methods": {"on_each_member's_sign": {"agree": 2, "disagree": 0}, "on_each_pair's_order": {"agree": 0, "disagree": 0, "too_close_to_tell": 1}}, "RPBE against r²SCAN": {"on_each_member's_sign": {"agree": 2, "disagree": 0}, "on_each_pair's_order": {"agree": 0, "disagree": 0, "too_close_to_tell": 1}, "mean_difference": -15.0, "mean_absolute_difference_as_percent_of_the_mean_size": 3.8, "mean_absolute_difference_in_changes_between_members_as_percent_of_their_mean_size": null}}}]}